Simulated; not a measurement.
{"property": "local vibrational modes of a defect", "host": "zinc-blende CdTe", "formula": "CdTe", "defect": "an interstitial H", "symbol": "H_i", "charge": "+1", "space_group_of_the_host": "F-43m", "series": ["Local modes of an interstitial atom in zinc-blende CdTe", "Local modes of H_i in zinc-blende CdTe, by charge", "Local modes of H_i(+1) across hosts"], "method": "Every value is calculated by DFT, and not measured, in the plane-wave PAW program VASP 6.6.1, and is in the meta-GGA r²SCAN unless it's under another method's name. The cell has 64 sites, on the lattice of r²SCAN in our DFT code, with a shifted 2×2×2 k-mesh, a cutoff of 500 eV and the PAW files Cd_GW, H_GW and Te_GW. Its charge has a uniform background, and its forces no correction for that. Each run began with a rough one in PBEsol, from neutral atoms, whose mismatch in charge can set off a BRMIX warning there. The form and spin that it starts from were the lowest at this charge in HSE06, in a search of many sites, shapes and spins in our DFT code, on an earlier build, in which this charge is stable for some Fermi levels. That leaves out states whose carrier spreads into the host's bands. Such a search misses a lower form in about 4% of cases. r²SCAN relaxed that start, and moved the light atom (H#1) by ±0.02 Å along three axes. The other force constants began as the perfect supercell's in r²SCAN, with guessed springs for new bonds. Those that a local mode needs were then calculated, by further moves along it, until at least 95% of it lay along calculated moves. That analysis is by our own code. To compare methods, r²SCAN, the screened hybrid HSE06 and the GGAs PBEsol and RPBE were each set to relax the defect in a cell of 64 sites with one k-point, and to move it there along the highest of those modes, up to three (only the highest of a degenerate set), allowing for a small change in their shape. All keep that one lattice. Each method's own would change its values. A stretch's anharmonic levels solve Schrödinger's equation on r²SCAN's curve along that mode alone. That leaves out its coupling to bends, rotation and the neighbours' own motion, which matters most for H between two atoms or in a strong hydrogen bond. There is no dispersion term, spin–orbit coupling, temperature or zero-point expansion of the lattice.", "lab_check": "For modes of H, r²SCAN passed a check against 43 measured lines, mostly stretches, in Si, Ge, III–V and II–VI compounds and oxides. Taking the anharmonic fundamental where one is given, it was 3.3% off on average and 12% at worst, and its changes between defects in one host were 15% off, with the right sign in all 61 that were over 3%. Ten of those stretches have only a harmonic value, which was 5% too high on average. With the same anharmonic shifts, HSE06 was about 4% off (mostly too high), PBEsol 6% (mostly too low) and RPBE 3%. Over both H and heavier atoms, 45 isotope shifts were 4.6% off. Most of the measured lines were read in abstracts, reviews and tables, and no mode in a gap of the host's bands was among them.", "known_error": "No larger cell was tried in this host. In silicon, a cell of this size with this k-mesh mostly gave wavenumbers up to 3% lower than one of 216 sites, and another structure for H beside Pt or Ag. Harder PAW files at 950 eV changed 115 defects' modes by 0.5% on average and 7% at most. Moving every atom changed three defects' by at most 0.2%. A mode near a band's edge can count as local in one cell and not in another, and one can be missed if it's weakly localised, above all in a gap, or if it lies mostly on a displaced neighbour. Under 1,000 cm⁻¹ HSE06's values, which come from its forces, are now and then rough. ", "definitions": "A local mode here lies outside the perfect crystal's phonon bands (over 1% above their top, or in a gap and 2.5% clear of them), and has at least 30% of its kinetic energy on the light atoms and their neighbours. The defect's other atoms may have modes of their own, which are given apart, and only where they were calculated and lie over 2% above the bands. The point group is that of the atoms within about 3 Å of the defect, to 0.05 Å. Modes that it makes degenerate are given as one, at their mean, since the cell's shape and its k-points can split them, and can lower the point group too. Wavenumbers are harmonic unless they're called anharmonic, and are for each element's commonest isotope. Whether a mode shows in infrared absorption or Raman scattering isn't calculated. A light atom's force constants and own wavenumbers are with every other atom held, along its three principal axes, and aren't lines of a spectrum. Its quartiles are those of the wavenumbers among which its kinetic energy along that axis is shared once all atoms move. Inside the host's bands these are rough, since they rest mostly on the perfect crystal's force constants, and are no sharp lines. A small v is a vacancy.", "structure_in_r²SCAN": {"shape": "One H lies between the sites, with 1 Te at 1.67 Å. Of the host's other atoms, these have drawn apart: Te–Cd from 2.84 to 4.00 Å.", "point_group": "C3v", "atoms_Å": {"H#1": "0.000 0.000 0.000", "Te#2": "-0.964 -0.965 0.967", "Cd#3": "1.345 1.343 -1.341"}, "largest_force_left_eV/Å": 0.009}, "electrons_in_r²SCAN": {"net_spin_μB": 0, "least_gap_within_one_spin_at_the_k_point_eV": 2.06, "energies_of_other_net_spins_above_it_unrelaxed_with_64_sites_and_one_k_point_eV": {"2 μB": 2.01}}, "top_of_the_host's_phonon_bands_in_r²SCAN": "158 cm⁻¹, from the force constants of a perfect cell of 216 sites. Those lack the long-range field of the longest longitudinal optical waves, which may lie higher, or in a gap. Without that field a gap among the optical bands can also close, and a mode in it then isn't listed.", "local_modes": [{"r²SCAN_wavenumber_cm⁻¹": 2008, "degeneracy": 1, "lies": "1168% above the host's phonon bands", "motion": "It mainly stretches Te#2–H#1.", "shares_of_its_kinetic_energy": {"H#1": 0.99}, "moves_for_a_longest_of_1": {"H#1": "0.58 0.58 -0.58"}, "changes_of_bonds_with_those_moves": {"H#1–Te#2": 1.01}, "direction_of_H#1's_move": "0° from a ⟨111⟩ direction", "isotopes_in_r²SCAN": [{"change": "D in place of H at H#1", "wavenumber_cm⁻¹": 1425, "shift_cm⁻¹": -582.2, "ratio_of_H's_to_D's": 1.408}], "anharmonic_in_r²SCAN": {"fundamental_cm⁻¹": 1919, "change_from_the_harmonic_%": -4.4, "first_overtone_cm⁻¹": 3758, "fundamental_with_D_cm⁻¹": 1380, "ratio_of_H's_to_D's": 1.391, "change_in_Te#2–H#1_in_Å_and_energy_in_eV": ["-0.330 1.429", "-0.165 0.268", "0.000 0.000", "0.165 0.154", "0.330 0.483", "0.495 0.886"]}, "by_method_with_64_sites_and_one_k_point_cm⁻¹": {"r²SCAN": 2018, "HSE06": 2075, "PBEsol": 1900, "RPBE": 1965}, "methods'_range_as_%_of_their_mean": 8.8}, {"r²SCAN_wavenumber_cm⁻¹": 316, "degeneracy": 2, "split_in_this_cell_into_cm⁻¹": [318, 314], "lies": "100% above the host's phonon bands", "motion": "H#1 moves across its bond to Te#2: a bend, or wag.", "shares_of_its_kinetic_energy": {"H#1": 0.96}, "isotopes_in_r²SCAN": [{"change": "D in place of H at H#1", "wavenumber_cm⁻¹": 228, "shift_cm⁻¹": -87.9, "ratio_of_H's_to_D's": 1.386}], "by_method_with_64_sites_and_one_k_point_cm⁻¹": {"r²SCAN": 316, "HSE06": 309, "PBEsol": 341, "RPBE": 310}, "methods'_range_as_%_of_their_mean": 10.2}], "light_atoms_in_r²SCAN": [{"atom": "H#1", "neighbours_Å": {"Te#2": 1.672}, "principal_axes": [{"axis": "-0.58 -0.58 0.58", "force_constant_eV/Å²": 14.8, "own_wavenumber_cm⁻¹": 2000, "quartiles_cm⁻¹": [2010, 2010, 2010]}, {"axis": "0.28 0.53 0.80", "force_constant_eV/Å²": 0.36, "own_wavenumber_cm⁻¹": 313, "quartiles_cm⁻¹": [320, 320, 320]}, {"axis": "-0.77 0.63 -0.14", "force_constant_eV/Å²": 0.35, "own_wavenumber_cm⁻¹": 309, "quartiles_cm⁻¹": [310, 310, 310]}], "harmonic_zero_point_energy_saved_by_D_meV": 47}], "bonds_by_method_with_64_sites_and_one_k_point_Å": {"H#1–Te#2": {"r²SCAN": 1.671, "HSE06": 1.665, "PBEsol": 1.695, "RPBE": 1.685}}, "host_crystal": {"primitive_cell_Å": ["3.2787 -3.2787 0.0000", "-3.2787 0.0000 -3.2787", "3.2787 3.2787 0.0000"], "supercell_matrices": {"64 sites": [[-2, -4, -2], [-2, 0, 2], [-2, 0, -2]]}}, "run_times": ["r²SCAN relaxation, force constants and local modes, in VASP, in the small cell, on a 2×2×2 k-mesh (65 atoms): 5,269 s on 32 vCPUs (AMD EPYC).", "r²SCAN relaxation and displacements, in VASP, in the small cell (65 atoms): 800 s on 32 vCPUs (Intel Xeon).", "HSE06 relaxation and displacements, in VASP, in the small cell (65 atoms): 5,585 s on 32 vCPUs (Intel Xeon).", "PBEsol relaxation and displacements, in VASP, in the small cell (65 atoms): 237 s on 32 vCPUs (Intel Xeon).", "RPBE relaxation and displacements, in VASP, in the small cell (65 atoms): 316 s on 32 vCPUs (AMD EPYC).", "r²SCAN single point at another spin, in VASP, in the small cell (65 atoms): 115 s on 32 vCPUs (AMD EPYC)."]}